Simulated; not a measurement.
{"material": "I-42d CuBS₂(101) on R-3c Ga₂O₃(01-12)", "family": "junctions of semiconductors and insulators", "design": {"substrate": "Ga2O3 R-3c", "film": "CuBS2", "fit": 1}, "method": "One abrupt interface between two stoichiometric slabs in vacuum, at 0 K, with the film strained to the substrate. Indices are on the axes of each space group's standard setting. Each crystal was relaxed beforehand in r²SCAN+rVV10 in VASP. The learned potential PET-MAD ranked its faces and endings, and with D3 chose the arrangement, and but for magnetic metals and some other magnets set the film's thinning and inner displacements and each slab's far face, which DFT holds as they are. r²SCAN+rVV10 in our DFT code (PAW, 480 eV, dipole correction) relaxed up to 6 Å on each side of the interface, and the same atoms of each slab alone, for up to three pairs of endings. The values are those of the pair with the highest work of separation less the cost of its two cuts, which is the potential's less what the bare slabs gain in DFT. Band edges are those of the unstrained bulk crystals in HSE06, plus any spin–orbit shift from r²SCAN in VASP, lined up by the atoms' potentials in each slab's middle, and followed to the interface along any field there.", "check_against_measurements": {"summary": "The valence offsets were compared with published measurements on 103 pairs, whatever face was measured, and the conduction offsets on 40, many of them derived from measured gaps. They were 0.91 and 0.93 eV off (root mean square). Half of the valence offsets were within 0.38 eV, but 19 missed by over 1 eV, and the worst by 3.9 eV. Sorted afterwards, those with a face that is said to be made neutral by a partly filled plane, or with a warning of a field, did no better than predicting no change, and those with a gap of over 6 eV were about 1.2 eV off. The work and the dipole are unchecked. About a fifth of the library was added after this comparison: most of its magnets, ordered alloys and semimetals, every crystal of over 24 atoms, and those with Pr, Nd or a noble gas.", "properties": {"valence offset": {"bar": "missed, with a mean error in a change of 0.92 eV, against a bar of 0.35 and 1.76 for predicting no change", "least_change_taken_as_resolved": "0.95 eV"}, "conduction offset": {"bar": "missed, with a mean error in a change of 0.70 eV, against a bar of 0.35 and 1.42 for predicting no change", "least_change_taken_as_resolved": "0.95 eV"}}}, "known_limit": "Our DFT code often warns that a k-mesh, which is shifted off Γ, lacks the crystal's symmetry. For 107 bulk crystals with that warning, the HSE06 gaps were within 0.1 eV of VASP's. Its effect on the slabs is untested.", "warnings": ["Nothing tests how far the two crystals would react in time, or whether this interface could be grown. Other faces, endings or oxygen contents can give very different values."], "substrate": {"formula": "Ga2O3", "space_group": "R-3c", "lattice_lengths_A": [4.985, 4.985, 13.421], "face": "(01-12)", "cells_in_the_ending": 1, "outer_planes_before_relaxing": "O₂, Ga₂ at 0.3 Å, O₂ at 1.1 Å, Ga₂ at 1.9 Å", "on_the_relaxed_bare_face": "each element's outermost atom lies at a depth of 0.0 Å for O and 0.4 Å for Ga", "hse06_gap_eV": 4.63, "r2scan_rvv10_gap_without_spin_orbit_coupling_eV": 3.53, "spin_orbit_coupling_included": true, "bare_ionisation_energy_eV": 8.15, "bare_electron_affinity_eV": 3.52}, "film": {"formula": "CuBS2", "space_group": "I-42d", "lattice_lengths_A": [4.974, 4.974, 9.012], "face": "(101)", "cells_in_the_ending": 1, "outer_planes_before_relaxing": "S, B at 0.3 Å, S at 0.9 Å, B at 1.4 Å", "on_the_relaxed_bare_face": "each element's outermost atom lies at a depth of 0.0 Å for S, 0.8 Å for B and 2.3 Å for Cu", "note": "The lattice lengths are the unstrained crystal's, and the bare levels the strained film's.", "hse06_gap_eV": 2.74, "r2scan_rvv10_gap_without_spin_orbit_coupling_eV": 1.91, "spin_orbit_coupling_included": true, "bare_ionisation_energy_eV": 6.45, "bare_electron_affinity_eV": 3.71}, "fit": "2 cells of CuBS₂(101) on 2 of Ga₂O₃(01-12), with [010] along [2-1-10], in 53.0 Å² and 180 atoms; the film is strained by +3.4% and +0.2% in the plane and −1.1% along its normal", "values": {"valence_offset_eV": 2.38, "conduction_offset_eV": 0.48, "work_of_separation_J_per_m2": 0.94, "shortest_distance_across_A": 1.35, "interface_dipole_eV": 0.68, "alignment": "staggered (type II), with the lower conduction edge in Ga₂O₃ and the higher valence edge in CuBS₂"}, "standard_errors": {}, "definitions": {"valence_offset_eV": "The film's valence edge less the substrate's.", "conduction_offset_eV": "The film's conduction edge less the substrate's.", "work_of_separation_J_per_m2": "The energy to part the interface into two relaxed slabs, with the film still strained.", "shortest_distance_across_A": "The shortest distance between an atom of the substrate and one of the film.", "interface_dipole_eV": "How far joining raises the film's levels against the substrate's, from where a common vacuum level puts them."}, "search": ["the learned potential PET-MAD, with D3's dispersion, relaxed 32 placings of 2 pairs of endings, and has a work of separation of 0.94 J/m² for this one", "Ga₂O₃ ends, before relaxing and in one cell of its face, in O₂, Ga₂ at 0.3 Å, O₂ at 1.1 Å, Ga₂ at 1.9 Å", "CuBS₂ ends, before relaxing and in one cell of its face, in S, B at 0.3 Å, S at 0.9 Å, B at 1.4 Å"], "other_endings": ["in the same DFT with CuBS₂ ending in Cu, S at 0.5 Å, Cu at 1.1 Å, S at 1.9 Å, which ranks 0.22 J/m² behind: valence offset +2.81 eV, conduction offset +0.92 eV, dipole +0.32 eV and work of separation 0.72 J/m², with a bare ionisation energy of 5.66 eV for CuBS₂ and Cu–O nearest across (its joined cell's furthest atom, of Cu, moved 0.89 Å)"], "bonding": "shortest distance across 1.35 Å (B–O, the film's atom first); contacts within 1.17 times their covalent radii and 0.7 Å of both atoms' shortest: B–O 1.9 per nm² at 1.35 Å, S–Ga 5.7 per nm² at 2.48–2.60 Å", "structure": {"cell_A": [[4.985, 0.0, 0.0], [0.0, 10.639, 0.0], [0.0, 0.0, 51.84]], "symbols": "O O Ga Ga O O Ga Ga O O O O Ga Ga O O Ga Ga O O O O Ga Ga O O Ga Ga O O O O Ga Ga O O Ga Ga O O O O Ga Ga O O Ga Ga O O O O Ga Ga O O Ga Ga O O O O Ga Ga O O Ga Ga O O O O Ga Ga O O Ga Ga O O O O Ga Ga O O Ga Ga O O O O Ga Ga O O Ga Ga O O Cu S Cu S B S B S Cu S Cu S B S B S Cu S Cu S B S B S Cu S Cu S B S B S Cu S Cu S B S B S Cu S Cu S B S B S Cu S Cu S B S B S Cu S Cu S B S B S Cu S Cu S B S B S Cu S Cu S B S B S", "substrate_atoms": 100, "positions_from_the_learned_potential_A": [[0.73, 3.52, 6.52], [1.76, 0.87, 6.52], [2.32, 2.64, 6.94], [0.18, 5.3, 6.94], [4.03, 1.43, 7.51], [3.45, 4.09, 7.51], [4.94, 2.93, 8.32], [2.54, 0.27, 8.32], [1.71, 2.19, 8.75], [0.78, 4.85, 8.75], [3.26, 0.43, 10.1], [4.22, 3.09, 10.1], [0.0, 4.99, 10.47], [2.49, 2.33, 10.47], [1.51, 3.79, 11.23], [0.98, 1.13, 11.23], [2.49, 5.26, 12.0], [4.99, 2.6, 12.0], [4.23, 4.5, 12.33], [3.25, 1.84, 12.33], [0.76, 2.76, 13.76], [1.74, 0.1, 13.76], [2.49, 2.0, 14.1], [4.99, 4.66, 14.1], [4.01, 0.81, 14.86], [3.47, 3.47, 14.86], [4.99, 2.28, 15.63], [2.49, 4.94, 15.63], [1.74, 1.52, 15.96], [0.76, 4.18, 15.96], [3.25, 5.1, 17.39], [4.23, 2.44, 17.39], [4.99, 4.33, 17.73], [2.49, 1.67, 17.73], [1.51, 3.15, 18.49], [0.98, 0.48, 18.47], [2.48, 4.6, 19.25], [0.01, 1.95, 19.26], [4.21, 3.88, 19.66], [3.27, 1.19, 19.61], [0.81, 2.09, 20.97], [1.71, 4.84, 21.04], [2.55, 1.32, 21.39], [4.97, 4.05, 21.42], [4.03, 0.16, 22.18], [3.52, 2.79, 22.21], [0.16, 1.64, 22.82], [2.47, 4.2, 22.91], [1.79, 0.76, 23.17], [0.79, 3.53, 23.08], [0.73, 8.84, 6.52], [1.76, 6.18, 6.52], [2.32, 7.96, 6.94], [0.18, 10.62, 6.94], [4.03, 6.75, 7.51], [3.45, 9.41, 7.51], [4.94, 8.25, 8.32], [2.54, 5.59, 8.32], [1.71, 7.51, 8.75], [0.78, 10.17, 8.75], [3.26, 5.75, 10.1], [4.22, 8.41, 10.1], [0.0, 10.3, 10.47], [2.49, 7.65, 10.47], [1.51, 9.11, 11.23], [0.98, 6.45, 11.23], [2.49, 10.58, 12.0], [4.99, 7.92, 12.0], [4.23, 9.82, 12.33], [3.25, 7.16, 12.33], [0.76, 8.08, 13.76], [1.74, 5.42, 13.76], [2.49, 7.32, 14.1], [4.99, 9.98, 14.1], [4.01, 6.13, 14.86], [3.47, 8.79, 14.86], [4.99, 7.6, 15.63], [2.49, 10.26, 15.63], [1.74, 6.84, 15.96], [0.76, 9.5, 15.96], [3.25, 10.42, 17.39], [4.23, 7.76, 17.39], [4.99, 9.65, 17.73], [2.49, 6.99, 17.73], [1.51, 8.45, 18.5], [0.98, 5.79, 18.49], [2.49, 9.93, 19.23], [4.98, 7.27, 19.24], [4.22, 9.16, 19.6], [3.25, 6.5, 19.57], [0.64, 7.33, 21.04], [1.71, 10.05, 20.95], [2.4, 6.69, 21.23], [4.94, 9.33, 21.35], [3.77, 5.53, 22.35], [3.3, 8.13, 22.09], [4.71, 7.12, 23.07], [2.27, 9.61, 22.8], [1.14, 6.11, 23.85], [0.62, 8.79, 23.11], [1.75, 8.24, 45.17], [3.49, 9.39, 45.32], [4.43, 5.38, 44.34], [0.37, 7.36, 43.85], [4.12, 8.92, 43.58], [2.65, 5.22, 43.02], [1.68, 6.84, 42.47], [2.91, 8.34, 42.14], [4.19, 4.8, 41.42], [0.68, 6.42, 40.86], [4.2, 8.05, 40.3], [2.92, 4.51, 39.57], [1.67, 6.0, 39.25], [2.64, 7.64, 38.71], [1.67, 9.28, 38.17], [0.43, 5.45, 37.85], [4.2, 7.23, 37.12], [0.67, 8.88, 36.56], [1.71, 5.21, 35.99], [2.92, 6.99, 35.26], [1.67, 8.49, 34.94], [0.15, 4.81, 34.4], [4.16, 6.45, 33.87], [0.43, 7.94, 33.54], [1.71, 4.39, 32.81], [3.17, 6.05, 32.25], [1.71, 7.7, 31.68], [0.42, 4.16, 30.95], [4.16, 5.65, 30.63], [0.15, 7.29, 30.09], [4.16, 8.92, 29.57], [2.94, 5.08, 29.2], [1.71, 6.83, 28.51], [3.18, 8.48, 27.98], [4.12, 4.85, 27.19], [0.48, 6.64, 26.65], [4.22, 8.13, 26.38], [2.6, 4.37, 25.54], [1.64, 6.22, 25.1], [3.09, 7.63, 24.95], [4.24, 2.92, 45.17], [1.0, 4.07, 45.32], [1.94, 0.06, 44.34], [2.86, 2.04, 43.85], [1.62, 3.6, 43.58], [0.16, 10.54, 43.02], [4.18, 1.52, 42.47], [0.41, 3.02, 42.14], [1.69, 10.12, 41.42], [3.18, 1.1, 40.86], [1.71, 2.73, 40.3], [0.42, 9.83, 39.57], [4.16, 0.68, 39.25], [0.15, 2.32, 38.71], [4.16, 3.96, 38.17], [2.92, 0.13, 37.85], [1.71, 1.91, 37.12], [3.17, 3.56, 36.56], [4.2, 10.53, 35.99], [0.42, 1.67, 35.26], [4.16, 3.17, 34.94], [2.64, 10.13, 34.4], [1.67, 1.13, 33.87], [2.92, 2.62, 33.54], [4.2, 9.71, 32.81], [0.67, 0.73, 32.25], [4.2, 2.38, 31.68], [2.92, 9.48, 30.95], [1.67, 0.33, 30.63], [2.64, 1.97, 30.09], [1.67, 3.62, 29.54], [0.4, 10.42, 29.27], [4.17, 1.53, 28.41], [0.67, 3.26, 27.93], [1.65, 10.0, 27.47], [2.69, 1.17, 26.71], [1.62, 2.85, 26.27], [0.14, 9.77, 25.81], [4.34, 0.77, 26.08], [0.11, 2.23, 25.26]], "relaxed_positions_A": [[0.73, 3.52, 6.52], [1.76, 0.87, 6.52], [2.32, 2.64, 6.94], [0.18, 5.3, 6.94], [4.03, 1.43, 7.51], [3.45, 4.09, 7.51], [4.94, 2.93, 8.32], [2.54, 0.27, 8.32], [1.71, 2.19, 8.75], [0.78, 4.85, 8.75], [3.26, 0.43, 10.1], [4.22, 3.09, 10.1], [0.0, 4.99, 10.47], [2.49, 2.33, 10.47], [1.51, 3.79, 11.23], [0.98, 1.13, 11.23], [2.49, 5.26, 12.0], [4.99, 2.6, 12.0], [4.23, 4.5, 12.33], [3.25, 1.84, 12.33], [0.76, 2.76, 13.76], [1.74, 0.1, 13.76], [2.49, 2.0, 14.1], [4.99, 4.66, 14.1], [4.01, 0.81, 14.86], [3.47, 3.47, 14.86], [4.99, 2.28, 15.63], [2.49, 4.94, 15.63], [1.74, 1.52, 15.96], [0.76, 4.18, 15.96], [3.25, 5.1, 17.39], [4.23, 2.44, 17.39], [4.99, 4.33, 17.73], [2.49, 1.67, 17.73], [1.51, 3.15, 18.49], [0.98, 0.49, 18.46], [2.48, 4.6, 19.25], [0.01, 1.95, 19.27], [4.22, 3.88, 19.65], [3.27, 1.2, 19.6], [0.81, 2.09, 20.97], [1.72, 4.84, 21.02], [2.55, 1.33, 21.39], [4.98, 4.05, 21.41], [4.03, 0.17, 22.17], [3.53, 2.8, 22.21], [0.17, 1.65, 22.84], [2.49, 4.2, 22.95], [1.8, 0.77, 23.15], [0.8, 3.54, 23.07], [0.73, 8.84, 6.52], [1.76, 6.18, 6.52], [2.32, 7.96, 6.94], [0.18, 10.62, 6.94], [4.03, 6.75, 7.51], [3.45, 9.41, 7.51], [4.94, 8.25, 8.32], [2.54, 5.59, 8.32], [1.71, 7.51, 8.75], [0.78, 10.17, 8.75], [3.26, 5.75, 10.1], [4.22, 8.41, 10.1], [0.0, 10.3, 10.47], [2.49, 7.65, 10.47], [1.51, 9.11, 11.23], [0.98, 6.45, 11.23], [2.49, 10.58, 12.0], [4.99, 7.92, 12.0], [4.23, 9.82, 12.33], [3.25, 7.16, 12.33], [0.76, 8.08, 13.76], [1.74, 5.42, 13.76], [2.49, 7.32, 14.1], [4.99, 9.98, 14.1], [4.01, 6.13, 14.86], [3.47, 8.79, 14.86], [4.99, 7.6, 15.63], [2.49, 10.26, 15.63], [1.74, 6.84, 15.96], [0.76, 9.5, 15.96], [3.25, 10.42, 17.39], [4.23, 7.76, 17.39], [4.99, 9.65, 17.73], [2.49, 6.99, 17.73], [1.51, 8.45, 18.49], [0.98, 5.8, 18.48], [2.49, 9.94, 19.23], [4.98, 7.27, 19.24], [4.22, 9.16, 19.59], [3.25, 6.51, 19.57], [0.65, 7.32, 21.03], [1.71, 10.05, 20.93], [2.41, 6.68, 21.24], [4.94, 9.35, 21.35], [3.78, 5.53, 22.34], [3.3, 8.14, 22.08], [4.73, 7.13, 23.02], [2.28, 9.62, 22.79], [1.14, 6.13, 23.83], [0.63, 8.8, 23.09], [1.75, 8.27, 45.17], [3.49, 9.42, 45.33], [4.43, 5.41, 44.34], [0.36, 7.39, 43.85], [4.11, 8.95, 43.58], [2.65, 5.25, 43.02], [1.68, 6.88, 42.47], [2.91, 8.38, 42.15], [4.19, 4.83, 41.42], [0.68, 6.45, 40.86], [4.2, 8.08, 40.3], [2.92, 4.54, 39.57], [1.67, 6.03, 39.25], [2.64, 7.67, 38.71], [1.67, 9.31, 38.18], [0.42, 5.49, 37.85], [4.2, 7.26, 37.12], [0.67, 8.91, 36.56], [1.71, 5.25, 35.99], [2.92, 7.02, 35.26], [1.67, 8.52, 34.94], [0.15, 4.84, 34.4], [4.16, 6.48, 33.87], [0.42, 7.97, 33.54], [1.7, 4.43, 32.81], [3.16, 6.08, 32.25], [1.71, 7.73, 31.68], [0.42, 4.19, 30.95], [4.16, 5.68, 30.63], [0.15, 7.32, 30.09], [4.15, 8.95, 29.57], [2.93, 5.11, 29.19], [1.7, 6.87, 28.5], [3.17, 8.5, 27.98], [4.1, 4.88, 27.21], [0.46, 6.64, 26.64], [4.21, 8.15, 26.39], [2.6, 4.38, 25.54], [1.62, 6.27, 25.09], [3.08, 7.66, 24.95], [4.24, 2.95, 45.17], [1.0, 4.1, 45.33], [1.94, 0.09, 44.34], [2.86, 2.07, 43.85], [1.62, 3.63, 43.58], [0.16, 10.57, 43.02], [4.17, 1.56, 42.47], [0.41, 3.06, 42.15], [1.69, 10.15, 41.42], [3.18, 1.13, 40.86], [1.71, 2.76, 40.3], [0.42, 9.86, 39.57], [4.16, 0.71, 39.25], [0.15, 2.35, 38.71], [4.16, 3.99, 38.18], [2.92, 0.17, 37.85], [1.7, 1.94, 37.12], [3.16, 3.59, 36.56], [4.2, 10.57, 35.99], [0.42, 1.7, 35.26], [4.16, 3.2, 34.94], [2.64, 10.16, 34.4], [1.67, 1.16, 33.87], [2.92, 2.65, 33.54], [4.2, 9.74, 32.81], [0.67, 0.76, 32.25], [4.2, 2.41, 31.68], [2.92, 9.51, 30.95], [1.67, 0.36, 30.63], [2.64, 2.0, 30.09], [1.66, 3.66, 29.54], [0.4, 10.45, 29.26], [4.15, 1.56, 28.41], [0.66, 3.28, 27.93], [1.65, 10.03, 27.46], [2.68, 1.21, 26.73], [1.62, 2.86, 26.28], [0.13, 9.78, 25.82], [4.33, 0.79, 26.11], [0.11, 2.22, 25.25]], "largest_force_eV_per_A": 0.054}, "run_times": ["structure search with the learned potential PET-MAD and D3 (180 atoms): 415 s on 16 vCPUs (Intel Xeon).", "r²SCAN+rVV10 potentials and edges of a bulk crystal in our DFT code, 2 runs (8 to 10 atoms): 5 s each on 16 vCPUs (AMD EPYC).", "HSE06 band edges of a bulk crystal in our DFT code, 2 runs (8 to 10 atoms): 7 to 9 s each on 16 vCPUs (AMD EPYC).", "r²SCAN+rVV10 relaxation of a slab in our DFT code, 5 runs (80 to 180 atoms): 92 to 1,269 s each on 16 vCPUs (AMD EPYC, Intel Xeon).", "r²SCAN+rVV10 single point of a slab in our DFT code, 5 runs (80 to 180 atoms): 43 to 341 s each on 16 vCPUs (Intel Xeon)."]}